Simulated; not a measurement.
{"material": "I4₁/amd Sn(100) on R-3m Bi₂GeTe₄(0001)", "family": "metals on semiconductors and insulators", "design": {"substrate": "Bi2GeTe4", "film": "Sn", "fit": 1}, "method": "One abrupt interface between two stoichiometric slabs in vacuum, at 0 K, with the film strained to the substrate. Indices are on the axes of each space group's standard setting. Each crystal was relaxed beforehand in r²SCAN+rVV10 in VASP. The learned potential PET-MAD ranked its faces and endings, and with D3 chose the arrangement, and but for magnetic metals and some other magnets set the film's thinning and inner displacements and each slab's far face, which DFT holds as they are. r²SCAN+rVV10 in our DFT code (PAW, 480 eV, dipole correction) relaxed up to 6 Å on each side of the interface, and the same atoms of each slab alone, for up to three pairs of endings. The values are those of the pair with the highest work of separation less the cost of its two cuts, which is the potential's less what the bare slabs gain in DFT. Band edges are those of the unstrained bulk crystals in HSE06, plus any spin–orbit shift, lined up by the atoms' potentials in each slab's middle, and followed to the interface along any field there. The spin–orbit shifts of Bi₂GeTe₄ are HSE06's own, on that build. They're how far the whole zone's edges move, against the mean potential, when the coupling is turned on.", "check_against_measurements": {"summary": "The barriers were compared with published measurements on 249 pairs, whatever face was measured and with a pair's two barriers related by its measured gap, and were 0.45 eV off for electrons and 0.53 for holes (root mean square), with the largest misses on wide gaps. Their differences between two substrates under one metal beat predicting none, though for electrons only narrowly without the gaps of over 5 eV, but those between two metals on one substrate didn't: they were 0.44 eV off against 0.38, though 70% of those measured at 0.2 eV or more had the right sign. The works were compared with those of 62 pairs, mostly from liquid drops on ceramics or glass and then raised by 28% (the median by which the solid metals' calculated surface energies exceed their liquids' measured surface tensions), and were 0.76 J/m² too high on average, most of all on nitrides, SiC and diamond, and their differences were worse than predicting none (1.04 against 0.54 J/m²). The dipole is unchecked. Where two metals' barriers were calculated to differ by 0.65 eV or more, the measured difference was typically a third of that, so a ranking of metals is the calculation's, and may not hold in real contacts. The 25 electron barriers that were calculated at 0.6 eV or less, with 1.5 eV or more for holes, were 0.5 eV too low on average. About a fifth of the library was added after this comparison: most of its magnets, ordered alloys and semimetals, every crystal of over 24 atoms, and those with Pr, Nd or a noble gas. Eleven electron barriers with those metals, seven of them Cr's, were then 0.77 eV off, or 0.43 without Cr on BN, which was 2.2 eV too low. Three more were stopped unfinished.", "properties": {"electron barrier": {"bar": "missed, with an error in a change of substrate of 0.63 eV, against a bar of 0.40 and 1.31 for predicting no change", "least_change_taken_as_resolved": "0.65 eV"}, "hole barrier": {"bar": "missed, with an error in a change of substrate of 0.80 eV, against a bar of 0.40 and 1.71 for predicting no change", "least_change_taken_as_resolved": "0.8 eV"}}, "failed": {"a barrier's change between two metals on one substrate": "an error of 0.44 eV, against a bar of 0.40 and 0.38 for predicting no change", "work of separation": "an error in a change of 1.04 J/m², against a bar of 0.45 and 0.54 for predicting no change"}}, "known_limit": "Against measurements of liquid metals on crystals with a gap, this method's works of separation did worse than predicting no change. They are those of ideal, clean faces, and can be many times the measured ones, above all on diamond, SiC and nitrides. Our DFT code often warns that a k-mesh, which is shifted off Γ, lacks the crystal's symmetry. For 107 bulk crystals with that warning, the HSE06 gaps were within 0.1 eV of VASP's. Its effect on the slabs is untested.", "warnings": ["Nothing tests how far the two crystals would react in time, or whether this interface could be grown. Other faces, endings or oxygen contents can give very different values."], "caution": "Some of these results are doubtful; see the notes after them.", "substrate": {"formula": "Bi2GeTe4", "space_group": "R-3m", "lattice_lengths_A": [4.333, 4.333, 42.277], "face": "(0001)", "cells_in_the_ending": 1, "outer_planes_before_relaxing": "Te, Bi at 1.7 Å", "on_the_relaxed_bare_face": "each element's outermost atom lies at a depth of 0.0 Å for Te, 1.7 Å for Bi and 5.5 Å for Ge", "hse06_gap_eV": 0.11, "r2scan_rvv10_gap_without_spin_orbit_coupling_eV": 0.88, "spin_orbit_coupling_included": true, "bare_ionisation_energy_eV": 5.12, "bare_electron_affinity_eV": 5.01}, "film": {"formula": "Sn", "space_group": "I4_1/amd", "lattice_lengths_A": [5.836, 5.836, 3.185], "face": "(100)", "cells_in_the_ending": 1, "outer_planes_before_relaxing": "Sn₂, Sn₂ at 2.9 Å", "note": "The lattice lengths are the unstrained crystal's, and the bare levels the strained film's.", "bare_work_function_eV": 4.27}, "fit": "6 cells of Sn(100) on 7 of Bi₂GeTe₄(0001), with [013] along [41-50], in 113.8 Å² and 146 atoms; the film is strained by +3.9% and −1.8% in the plane and −0.3% along its normal", "values": {"electron_barrier_eV": null, "hole_barrier_eV": null, "work_of_separation_J_per_m2": 0.4, "shortest_distance_across_A": 3.31, "interface_dipole_eV": null}, "standard_errors": {"electron_barrier_eV": null, "hole_barrier_eV": null, "interface_dipole_eV": null}, "definitions": {"electron_barrier_eV": "The substrate's conduction edge less the Fermi level.", "hole_barrier_eV": "The Fermi level less the substrate's valence edge.", "work_of_separation_J_per_m2": "The energy to part the interface into two relaxed slabs, with the film still strained.", "shortest_distance_across_A": "The shortest distance between an atom of the substrate and one of the film.", "interface_dipole_eV": "How far joining raises the film's levels against the substrate's, from where a common vacuum level puts them.", "standard_errors": "Rough allowances for tied endings, a field in a slab, charge in r²SCAN's bands or a semimetal's gap on the k-mesh. They aren't statistical, and leave out the method's own error."}, "search": ["the learned potential PET-MAD, with D3's dispersion, relaxed 32 placings, and has a work of separation of 0.43 J/m² for this one", "Bi₂GeTe₄ ends, before relaxing and in one cell of its face, in Te, Bi at 1.7 Å", "Sn ends, before relaxing and in one cell of its face, in Sn₂, Sn₂ at 2.9 Å"], "other_endings": [], "bonding": "shortest distance across 3.31 Å (Sn–Te, the film's atom first); contacts within 1.17 times their covalent radii and 0.7 Å of both atoms' shortest: none", "structure": {"cell_A": [[-2.166, 11.256, 0.0], [-8.665, -7.504, 0.0], [0.0, 0.0, 50.4]], "symbols": "Te Bi Te Ge Te Bi Te Te Bi Te Ge Te Bi Te Te Bi Te Ge Te Bi Te Te Bi Te Ge Te Bi Te Te Bi Te Ge Te Bi Te Te Bi Te Ge Te Bi Te Te Bi Te Ge Te Bi Te Te Bi Te Ge Te Bi Te Te Bi Te Ge Te Bi Te Te Bi Te Ge Te Bi Te Te Bi Te Ge Te Bi Te Te Bi Te Ge Te Bi Te Te Bi Te Ge Te Bi Te Te Bi Te Ge Te Bi Te Sn Sn Sn Sn Sn Sn Sn Sn Sn Sn Sn Sn Sn Sn Sn Sn Sn Sn Sn Sn Sn Sn Sn Sn Sn Sn Sn Sn Sn Sn Sn Sn Sn Sn Sn Sn Sn Sn Sn Sn Sn Sn Sn Sn Sn Sn Sn Sn", "substrate_atoms": 98, "positions_from_the_learned_potential_A": [[-4.33, -2.5, 6.73], [-8.66, 0.0, 8.47], [-6.5, -1.25, 10.58], [-4.33, -2.5, 12.22], [-8.67, -0.0, 13.86], [-6.5, -1.25, 15.96], [-4.33, -2.5, 17.7], [-4.33, -0.0, 20.82], [-6.5, -1.25, 22.57], [-4.33, -2.5, 24.66], [-6.5, -3.75, 26.31], [-6.51, -1.25, 27.98], [-4.32, -2.48, 30.01], [-6.5, -3.75, 31.81], [-6.5, 1.25, 6.73], [-10.83, 3.75, 8.47], [-8.66, 2.5, 10.58], [-6.5, 1.25, 12.22], [-10.83, 3.75, 13.86], [-8.67, 2.5, 15.96], [-6.5, 1.25, 17.7], [-6.5, 3.75, 20.82], [-8.67, 2.5, 22.57], [-6.5, 1.25, 24.66], [-8.67, -0.0, 26.31], [-8.66, 2.5, 27.96], [-6.52, 1.24, 30.01], [-8.65, -0.0, 31.8], [-2.16, 1.25, 6.73], [-6.49, 3.75, 8.47], [-4.33, 2.5, 10.58], [-2.17, 1.25, 12.22], [-6.5, 3.75, 13.86], [-4.33, 2.5, 15.96], [-2.17, 1.25, 17.7], [-2.17, 3.75, 20.82], [-4.33, 2.5, 22.57], [-2.17, 1.25, 24.66], [-4.33, -0.0, 26.31], [-4.33, 2.51, 27.97], [-2.21, 1.28, 30.03], [-4.34, 0.01, 31.83], [-4.33, 5.0, 6.73], [-6.49, -3.75, 8.47], [-6.5, 6.26, 10.58], [-4.33, 5.0, 12.22], [-6.5, -3.75, 13.86], [-6.5, 6.25, 15.96], [-4.33, 5.0, 17.7], [-4.33, 7.5, 20.82], [-6.5, 6.25, 22.57], [-4.33, 5.0, 24.66], [-6.5, 3.75, 26.31], [-6.5, 6.25, 27.97], [-4.33, 5.02, 30.03], [-6.51, 3.77, 31.83], [-8.66, 5.0, 6.73], [-2.16, 3.75, 8.47], [-8.66, -5.0, 10.58], [-8.67, 5.0, 12.22], [-2.17, 3.75, 13.86], [-8.67, -5.0, 15.96], [-8.67, 5.0, 17.7], [-6.5, -3.75, 20.82], [-8.67, -5.0, 22.57], [-8.67, 5.0, 24.66], [0.0, 0.0, 26.31], [-8.67, -5.0, 27.97], [-8.66, 5.0, 30.04], [-0.01, 0.0, 31.82], [-8.66, -2.5, 6.73], [-4.33, 7.51, 8.47], [-2.16, 6.26, 10.58], [-8.67, -2.5, 12.22], [-4.33, 7.5, 13.86], [-2.17, 6.25, 15.96], [-8.67, -2.5, 17.7], [-8.67, -0.0, 20.82], [-2.17, 6.25, 22.57], [-8.67, -2.5, 24.66], [-2.17, 3.75, 26.31], [-2.18, 6.25, 27.98], [-8.68, -2.54, 30.02], [-2.18, 3.74, 31.83], [-2.16, 8.76, 6.73], [-4.33, 0.0, 8.47], [-2.16, -1.25, 10.58], [-2.17, 8.76, 12.22], [-4.33, -0.0, 13.86], [-2.17, -1.25, 15.96], [-2.17, 8.76, 17.7], [-0.0, -0.0, 20.82], [-2.17, -1.25, 22.57], [-2.17, 8.76, 24.66], [-4.33, 7.5, 26.31], [-2.17, -1.25, 27.97], [-2.15, 8.76, 30.02], [-4.32, 7.52, 31.81], [-4.86, 1.54, 43.66], [-8.35, 1.2, 43.67], [-8.05, 0.85, 40.73], [-5.18, 1.91, 40.73], [-4.81, 1.48, 37.81], [-8.44, 1.3, 37.83], [-8.0, 0.83, 34.87], [-5.11, 1.89, 34.87], [-9.19, -2.21, 43.66], [-4.02, 4.95, 43.67], [-3.72, 4.6, 40.73], [-9.51, -1.84, 40.73], [-9.12, -2.29, 37.83], [-4.1, 5.04, 37.84], [-3.77, 4.65, 34.91], [-9.51, -1.86, 34.92], [-2.69, -0.96, 43.66], [-6.19, -1.3, 43.67], [-5.89, -1.65, 40.73], [-3.01, -0.59, 40.73], [-2.64, -1.02, 37.82], [-6.27, -1.2, 37.83], [-5.89, -1.63, 34.92], [-2.96, -0.65, 34.85], [-7.03, -4.71, 43.66], [-1.85, 2.45, 43.67], [-1.55, 2.1, 40.73], [-7.35, -4.34, 40.73], [-6.97, -4.79, 37.83], [-1.94, 2.54, 37.82], [-1.61, 2.1, 34.88], [-7.4, -4.32, 34.85], [-2.69, 7.8, 43.66], [-6.19, 7.45, 43.67], [-5.89, 7.1, 40.73], [-3.01, 8.16, 40.73], [-2.64, 7.73, 37.83], [-6.27, 7.53, 37.82], [-5.93, 7.16, 34.87], [-3.0, 8.09, 34.89], [-7.03, 4.04, 43.66], [-10.52, 3.7, 43.67], [-10.22, 3.35, 40.73], [-7.35, 4.41, 40.73], [-6.96, 3.97, 37.83], [-10.61, 3.79, 37.83], [-10.17, 3.25, 34.85], [-7.35, 4.46, 34.86]], "relaxed_positions_A": [[-4.33, -2.5, 6.73], [-8.66, 0.0, 8.47], [-6.5, -1.25, 10.58], [-4.33, -2.5, 12.22], [-8.67, 0.0, 13.86], [-6.5, -1.25, 15.96], [-4.33, -2.5, 17.7], [-4.33, 0.0, 20.82], [-6.5, -1.25, 22.57], [-4.33, -2.5, 24.66], [-6.5, -3.75, 26.31], [-6.51, -1.25, 27.96], [-4.32, -2.5, 30.04], [-6.5, -3.75, 31.82], [-6.5, 1.25, 6.73], [-10.83, 3.75, 8.47], [-8.66, 2.5, 10.58], [-6.5, 1.25, 12.22], [-10.83, 3.75, 13.86], [-8.67, 2.5, 15.96], [-6.5, 1.25, 17.7], [-6.5, 3.75, 20.82], [-8.67, 2.5, 22.57], [-6.5, 1.25, 24.66], [-8.67, 0.0, 26.31], [-8.67, 2.5, 27.96], [-6.51, 1.23, 30.04], [-8.66, 0.0, 31.82], [-2.16, 1.25, 6.73], [-6.49, 3.75, 8.47], [-4.33, 2.5, 10.58], [-2.17, 1.25, 12.22], [-6.5, 3.75, 13.86], [-4.33, 2.5, 15.96], [-2.17, 1.25, 17.7], [-2.17, 3.75, 20.82], [-4.33, 2.5, 22.57], [-2.17, 1.25, 24.66], [-4.33, 0.0, 26.31], [-4.34, 2.51, 27.96], [-2.19, 1.26, 30.04], [-4.33, 0.0, 31.82], [-4.33, 5.0, 6.73], [-6.49, -3.75, 8.47], [-6.5, 6.26, 10.58], [-4.33, 5.0, 12.22], [-6.5, -3.75, 13.86], [-6.5, 6.25, 15.96], [-4.33, 5.0, 17.7], [-4.33, 7.5, 20.82], [-6.5, 6.25, 22.57], [-4.33, 5.0, 24.66], [-6.5, 3.75, 26.31], [-6.5, 6.26, 27.96], [-4.33, 5.02, 30.03], [-6.5, 3.76, 31.8], [-8.66, 5.0, 6.73], [-2.16, 3.75, 8.47], [-8.66, -5.0, 10.58], [-8.67, 5.0, 12.22], [-2.17, 3.75, 13.86], [-8.67, -5.0, 15.96], [-8.67, 5.0, 17.7], [-6.5, -3.75, 20.82], [-8.67, -5.0, 22.57], [-8.67, 5.0, 24.66], [0.0, 0.0, 26.31], [-8.66, -5.0, 27.96], [-8.66, 5.02, 30.05], [-0.0, 0.0, 31.79], [-8.66, -2.5, 6.73], [-4.33, 7.51, 8.47], [-2.16, 6.26, 10.58], [-8.67, -2.5, 12.22], [-4.33, 7.5, 13.86], [-2.17, 6.25, 15.96], [-8.67, -2.5, 17.7], [-8.67, 0.0, 20.82], [-2.17, 6.25, 22.57], [-8.67, -2.5, 24.66], [-2.17, 3.75, 26.31], [-2.17, 6.25, 27.96], [-8.66, -2.52, 30.04], [-2.17, 3.75, 31.8], [-2.16, 8.76, 6.73], [-4.33, 0.0, 8.47], [-2.16, -1.25, 10.58], [-2.17, 8.76, 12.22], [-4.33, 0.0, 13.86], [-2.17, -1.25, 15.96], [-2.17, 8.76, 17.7], [0.0, 0.0, 20.82], [-2.17, -1.25, 22.57], [-2.17, 8.76, 24.66], [-4.33, 7.5, 26.31], [-2.17, -1.25, 27.96], [-2.16, 8.74, 30.04], [-4.34, 7.51, 31.82], [-4.86, 1.54, 43.86], [-8.35, 1.2, 43.87], [-8.05, 0.85, 40.93], [-5.18, 1.91, 40.93], [-4.86, 1.59, 37.96], [-8.36, 1.15, 37.98], [-8.29, 1.31, 35.03], [-4.91, 1.47, 35.01], [-9.19, -2.21, 43.86], [-4.02, 4.95, 43.87], [-3.72, 4.6, 40.93], [-9.51, -1.85, 40.93], [-9.22, -2.27, 37.98], [-4.03, 5.02, 37.99], [-4.03, 4.87, 35.08], [-9.18, -2.1, 35.06], [-2.69, -0.96, 43.86], [-6.19, -1.3, 43.87], [-5.89, -1.66, 40.93], [-3.02, -0.59, 40.93], [-2.71, -1.01, 37.97], [-6.18, -1.24, 37.96], [-6.21, -1.41, 35.03], [-2.69, -0.87, 35.04], [-7.03, -4.72, 43.86], [-1.85, 2.45, 43.87], [-1.55, 2.1, 40.93], [-7.35, -4.35, 40.93], [-7.03, -4.65, 37.98], [-1.86, 2.4, 37.98], [-1.84, 2.54, 35.03], [-7.13, -4.83, 35.04], [-2.69, 7.79, 43.86], [-6.19, 7.45, 43.87], [-5.89, 7.1, 40.93], [-3.02, 8.16, 40.93], [-2.69, 7.85, 37.97], [-6.21, 7.42, 37.97], [-6.18, 7.54, 35.02], [-2.73, 7.71, 35.03], [-7.03, 4.04, 43.86], [-10.52, 3.7, 43.87], [-10.22, 3.35, 40.93], [-7.35, 4.41, 40.93], [-7.07, 3.99, 38.01], [-10.5, 3.76, 38.02], [-10.54, 3.54, 35.08], [-7.01, 4.21, 35.07]], "largest_force_eV_per_A": 0.045}, "notes_on_the_results": {"warnings": ["Spin–orbit coupling may close or invert Bi₂GeTe₄'s gap, so its edges may be out by a few tenths of an eV.", "In the joined cell, through much of the slab of Sn, some distances between neighbours have changed by about 0.3 Å beyond any strain, so it may no longer have the structure that is named.", "The comparison with measurements had no search of the whole zone, and took every spin–orbit shift from r²SCAN, so it doesn't test how the edges of Bi₂GeTe₄ are found here."], "why_null": "Values of electron_barrier_eV, hole_barrier_eV and interface_dipole_eV that aren't known to be sound are left out."}, "run_times": ["structure search with the learned potential PET-MAD and D3 (146 atoms): 121 s on 16 vCPUs (AMD EPYC).", "r²SCAN+rVV10 potentials and edges of a bulk crystal in our DFT code (7 atoms): 7 s on 16 vCPUs (AMD EPYC).", "HSE06 band edges of a bulk crystal in our DFT code (7 atoms): 14 s on 16 vCPUs (AMD EPYC).", "r²SCAN+rVV10 relaxation of a slab in our DFT code, 3 runs (48 to 146 atoms): 78 to 1,024 s each on 16 vCPUs (AMD EPYC).", "r²SCAN+rVV10 single point of a slab in our DFT code (146 atoms): 357 s on 60 vCPUs (Intel Xeon).", "r²SCAN+rVV10 single point of a slab in our DFT code, 2 runs (48 to 98 atoms): 75 to 380 s each on 16 vCPUs (AMD EPYC).", "HSE06 band edges of Bi₂GeTe₄, at listed points and over the zone, in our DFT code (7 atoms): 21 s on 16 vCPUs (Intel Xeon).", "HSE06 band edges of Bi₂GeTe₄ over the zone, without and with spin–orbit coupling, each started from r²SCAN, in our DFT code (7 atoms): 93 s on 16 vCPUs (Intel Xeon)."]}